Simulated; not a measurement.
{"series": "Interstitials diffusing along the (101) twin boundary of ZrO2 (monoclinic)", "what_changes": "the moving element or its charge", "about": "These values are gathered from the members' own records, and the series may have further members that aren't given here. A pair of members is compared in the methods that have both. The methods disagree on it if two put it in opposite orders, each by more than any stated margin, and it's otherwise too close to tell if one is within that margin. Signs are counted likewise. A percentage is null where the mean size is within the margin. Agreement between methods doesn't show that they're right.", "quantities": [{"quantity": "migration barrier in the easiest direction, in eV", "methods_and_checks": ["r²SCAN forms and saddles in the DFT code, from a learned potential's search, with the other methods as single points on those structures, scaled to their own lattices. They're at 0 K, with one defect in a small periodic cell. Each migration barrier counts from the lowest state in its own cell, so a boundary that binds the mover can have a higher one than the crystal and still carry more. A migration barrier leaves out the cost of forming the defect. A charged cell has no correction for its images. No antisites were sought. DD-PBE0 is a dielectric-dependent hybrid, whose share of exact exchange, 0.206, is one over r²SCAN's electronic permittivity of the host. This sort missed its lab check, of migration barriers in oxides. The mean error of r²SCAN was 2.69 eV for 6 measured activation energies, none in HfO₂ (75% of their size, with all of ours too low). Differences between movers in one oxide were off by 2.33 eV, or 166% of their measured size. A measured one can include the cost of forming the defect, which a migration barrier doesn't."], "members": [{"member": "the O interstitial, at charge -2", "r²SCAN": 0.56, "HSE06": 0.57, "DD-PBE0": 0.56, "PBEsol": 0.53}, {"member": "the O interstitial, at charge 0", "r²SCAN": 1.03, "HSE06": 1.39, "DD-PBE0": 1.32, "PBEsol": 0.88}], "agreement": {"margin": 0.05, "all methods": {"on_each_member's_sign": {"agree": 2, "disagree": 0}, "on_each_pair's_order": {"agree": 1, "disagree": 0}}, "HSE06 against r²SCAN": {"on_each_member's_sign": {"agree": 2, "disagree": 0}, "on_each_pair's_order": {"agree": 1, "disagree": 0}, "mean_difference": 0.185, "mean_absolute_difference_as_percent_of_the_mean_size": 23.3, "mean_absolute_difference_in_changes_between_members_as_percent_of_their_mean_size": 74.5}, "DD-PBE0 against r²SCAN": {"on_each_member's_sign": {"agree": 2, "disagree": 0}, "on_each_pair's_order": {"agree": 1, "disagree": 0}, "mean_difference": 0.145, "mean_absolute_difference_as_percent_of_the_mean_size": 18.2, "mean_absolute_difference_in_changes_between_members_as_percent_of_their_mean_size": 61.7}, "PBEsol against r²SCAN": {"on_each_member's_sign": {"agree": 2, "disagree": 0}, "on_each_pair's_order": {"agree": 1, "disagree": 0}, "mean_difference": -0.09, "mean_absolute_difference_as_percent_of_the_mean_size": 11.3, "mean_absolute_difference_in_changes_between_members_as_percent_of_their_mean_size": 25.5}}}, {"quantity": "migration barrier in the easiest direction less the perfect crystal's, in eV", "methods_and_checks": ["r²SCAN forms and saddles in the DFT code, from a learned potential's search, with the other methods as single points on those structures, scaled to their own lattices. They're at 0 K, with one defect in a small periodic cell. Each migration barrier counts from the lowest state in its own cell, so a boundary that binds the mover can have a higher one than the crystal and still carry more. A migration barrier leaves out the cost of forming the defect. A charged cell has no correction for its images. No antisites were sought. DD-PBE0 is a dielectric-dependent hybrid, whose share of exact exchange, 0.206, is one over r²SCAN's electronic permittivity of the host. This sort missed its lab check, of migration barriers in oxides. The mean error of r²SCAN was 2.69 eV for 6 measured activation energies, none in HfO₂ (75% of their size, with all of ours too low). Differences between movers in one oxide were off by 2.33 eV, or 166% of their measured size. A measured one can include the cost of forming the defect, which a migration barrier doesn't."], "members": [{"member": "the O interstitial, at charge -2", "r²SCAN": 0.36, "HSE06": 0.35, "DD-PBE0": 0.34, "PBEsol": 0.33}, {"member": "the O interstitial, at charge 0", "r²SCAN": 0.08, "HSE06": 0.09, "DD-PBE0": 0.1, "PBEsol": 0.07}], "agreement": {"margin": 0.05, "all methods": {"on_each_member's_sign": {"agree": 2, "disagree": 0}, "on_each_pair's_order": {"agree": 1, "disagree": 0}}, "HSE06 against r²SCAN": {"on_each_member's_sign": {"agree": 2, "disagree": 0}, "on_each_pair's_order": {"agree": 1, "disagree": 0}, "mean_difference": 0.0, "mean_absolute_difference_as_percent_of_the_mean_size": 4.5, "mean_absolute_difference_in_changes_between_members_as_percent_of_their_mean_size": 7.1}, "DD-PBE0 against r²SCAN": {"on_each_member's_sign": {"agree": 2, "disagree": 0}, "on_each_pair's_order": {"agree": 1, "disagree": 0}, "mean_difference": 0.0, "mean_absolute_difference_as_percent_of_the_mean_size": 9.1, "mean_absolute_difference_in_changes_between_members_as_percent_of_their_mean_size": 14.3}, "PBEsol against r²SCAN": {"on_each_member's_sign": {"agree": 2, "disagree": 0}, "on_each_pair's_order": {"agree": 1, "disagree": 0}, "mean_difference": -0.02, "mean_absolute_difference_as_percent_of_the_mean_size": 9.1, "mean_absolute_difference_in_changes_between_members_as_percent_of_their_mean_size": 7.1}}}]}